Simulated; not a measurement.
{"reaction": "Ru(tmm)(CO)2 + Cl2 → Ru(tmm)Cl2(CO)2", "what": "Oxidative addition in the gas: the metal inserts into the Cl–Cl bond of Cl2.", "abbreviations": {"tmm": "trimethylenemethane, C4H6"}, "about": "One reaction of two uncharged molecules in the gas. The first is a precursor for atomic layer or chemical vapour deposition, a fragment of one or the product of its earlier exchanges, and the other a co-reactant, etchant, by-product or radical that it may meet. Such reactions run where doses overlap, and are only analogues of those on a surface. The reaction was listed by rule, so the same pair may react faster in another way, and its molecules may never have been made. Each is taken as a monomer, though some, such as BH3 and many of Al's, dimerise. Formulas show which atoms are joined, and no multiple bonds.", "method": {"program": "PySCF 2.15.1, in Gaussian basis sets with density fitting. Elements beyond Kr have scalar-relativistic core potentials, and lighter ones no relativity.", "search": "The learned potential OrbMol-v2 searched each molecule's shapes, conformers and spins. It sought the path from random guesses with the bonds half made, and by drawing the free molecules together, and followed each saddle down on both sides. Isomers of one complex are taken to interconvert freely.", "structures": "The lowest few forms of each molecule and the lowest path's saddles were relaxed in ωB97X-D3(BJ), in def2-TZVP with def2-SVP on C and H. So were that path's intermediates, and the reactants' complex and the deepest one where the potential binds them by over 34 kJ/mol, in one whole spin. That functional also gave the harmonic vibrations (by finite differences), the dipoles, the Mayer bond orders and the Hirshfeld charges, whose free atoms are spherical, spin-restricted Hartree–Fock ones.", "energies": "Single points on those structures in def2-TZVPD, with no counterpoise correction. ωB97M-V is the main method, and each molecule has the spin that is lowest in it. Open shells are unrestricted, and so is a singlet saddle, pair's complex or molecule with a partly filled d shell, where ωB97X-D3(BJ) finds that lower. Those states were tested for stability only in that functional, from which the others start. The d⁰ molecules of Cr, Ru and Os were tested too, unless a doubt says otherwise, but are taken as open shells only where all four functionals prefer that by 8 kJ/mol or more, since exact exchange favours it. Other singlet molecules are restricted and untested. r²SCAN has no exact exchange, and usually puts barriers too low. Spin–orbit coupling is left out, but for the levels of free O, OH and halogen atoms, which are from separate first-order PBE0 runs in our DFT code.", "CCSD(T)": "On restricted Hartree–Fock orbitals with a frozen core, in def2-TZVPP, plus MP2's change on going to def2-QZVPP. It isn't extrapolated to a complete basis. Transition metals' outer s and p shells, and the d shells of Ga to Br and In to I, are correlated in these valence bases with no counterpoise correction, which overbinds their saddles and complexes (by up to 26 kJ/mol, or 39%, in a few tests in MP2).", "thermal_terms": "Ideal gases at 1 bar, of rigid rotors with unscaled harmonic vibrations, each in one conformer. The entropy of modes under about 100 cm⁻¹ is damped by Grimme's formula. All the methods share these terms."}, "known_errors": ["Against measurements on small molecules, ωB97M-V missed three of our five marks. Its reaction enthalpies are off by 7 kJ/mol on average (8%) in 27 cases with no transition metal, which passed, and by 20 (24%) in 14 with one, which missed. Its 16 rates of abstraction are off threefold on average, which passed. Its 12 other rates are off twentyfold, and their changes between like cases by 106%, which missed. The worst are its only two of transition metals: Ti(NMe2)4 with NH3 is ten million times too slow, for no known reason, and Fe(CO)4 with H2, which changes spin, 20,000 times too fast. Its 20 activation energies are off by 7 kJ/mol (42%), which missed. In that order CCSD(T), which lacks that Ti case, is off by 6%, 16%, elevenfold, eightfold and 21%. Four more cases have no calculated rate. Nearly all the rates are of silanes and germanes, and none is of Mo, W, Ru, Rh or Ir, nor of an exchange between centres, a silylation, an addition to an oxo or a transfer of O.", "In 47 random cases with a rate, most of them small, a separate search from other random starts gave one over ten times higher in 1 (2%), by 300,000 times, and over ten times lower in 2.", "DFT refines only the potential's lowest saddle for a stage, unless that fails. "], "molecules": {"Ru(tmm)(CO)2": {"spin": "singlet", "charges_e": ["Ru +0.34"], "dipole_D": 1.52, "symmetry_number": 1}, "Cl2": {"spin": "singlet", "reacting_bonds": ["Cl–Cl 1.98 Å, order 1.10"], "charges_e": ["Cl -0.00"], "dipole_D": 0.0, "symmetry_number": 2}, "Ru(tmm)Cl2(CO)2": {"search": "This form is from a further search, which made its ligands change places. It's 9 kJ/mol under the first search's in ωB97M-V, from which the path was sought.", "spin": "singlet", "other_spins_over_it_kJ_mol": {"triplet": {"ωB97M-V": 77.3, "PW6B95-D3(BJ)": 75.1, "PBE0-D3(BJ)": 61.9, "r²SCAN-D4": 55.5}}, "reacting_bonds": ["Ru–Cl 2.41 Å, order 0.88"], "charges_e": ["Ru +0.37"], "dipole_D": 3.94, "symmetry_number": 1}}, "the_parted_bond_in_the_product": "Cl–Cl 4.57 Å, order 0.03", "reaction_enthalpy_at_298_K_kJ_mol": {"ωB97M-V": -186.4, "PW6B95-D3(BJ)": -177.9, "PBE0-D3(BJ)": -175.8, "r²SCAN-D4": -189.3, "CCSD(T)": -194.2, "range": "18.4 kJ/mol, 10% of their mean size", "signs": "agree"}, "of_which_zero_point_kJ_mol": 6.0, "reaction_entropy_at_298_K_J_mol_K": -153.7, "ωB97M-V_reaction_free_energy_at_1_bar_kJ_mol": {"100 °C": -128.6, "200 °C": -112.8, "300 °C": -97.2, "400 °C": -81.6}, "paths": [{"whole_spin": "singlet", "tries": 176, "path": "The lowest found, which DFT didn't confirm whole, so it has no rate. A lower one may exist.", "stages": [{"no_saddle_in_DFT": "The potential has one between the reactants' complex and the product. DFT converged one from it, but its descents didn't reach those minima.", "electronic_energy_of_the_potentials_saddle_over_the_free_reactants_kJ_mol": {"ωB97M-V": 16.7, "PW6B95-D3(BJ)": 5.6, "PBE0-D3(BJ)": 4.0, "r²SCAN-D4": -14.8, "range": "31.5 kJ/mol, 307% of their mean size", "signs": "differ"}}], "lowest_complexes_found": [{"what": "the reactants' complex", "enthalpy_over_the_free_reactants_at_298_K_kJ_mol": {"ωB97M-V": -67.4, "PW6B95-D3(BJ)": -65.9, "PBE0-D3(BJ)": -74.3, "r²SCAN-D4": -84.7, "range": "18.8 kJ/mol, 26% of their mean size", "signs": "agree"}, "entropy_at_298_K_J_mol_K": -138.7, "parting": ["Cl–Cl 2.01 Å, order 1.01"], "forming": ["Ru–Cl 2.40 Å, order 0.47", "Ru–Cl 3.68 Å, order 0.07"], "charge_on_the_first_reactants_atoms_e": -0.11}]}], "doubts": ["Some of these results are doubtful; see the notes after them."], "notes_on_the_results": {"doubts": ["In ωB97X-D3(BJ) Ru(tmm)Cl2(CO)2 has a singlet form at least 38 kJ/mol lower, in which a new C–C bond has formed, so it may not last."]}, "run_times": ["search over shapes, conformers and spins, with the learned potential OrbMol-v2, 3 runs (2 to 17 atoms): 12 to 118 s each on 4 vCPUs (AMD EPYC, Intel Xeon).", "ωB97X-D3(BJ) relaxations and vibrations, and single points in four functionals, in PySCF (15 atoms): 1,134 s on 8 vCPUs (AMD EPYC).", "ωB97X-D3(BJ) relaxations and vibrations, and single points in four functionals, in PySCF (2 atoms): 15 s on 4 vCPUs (Intel Xeon).", "ωB97X-D3(BJ) relaxations and vibrations, and single points in four functionals, in PySCF, 2 runs (17 atoms): 1,787 to 8,129 s each on 16 vCPUs (AMD EPYC).", "search for a reaction's path, with the learned potential OrbMol-v2, 2 runs (17 atoms): 510 to 677 s each on 16 vCPUs (AMD EPYC).", "ωB97X-D3(BJ) saddle search and vibrations, and single points in four functionals, in PySCF (17 atoms): 22,681 s on 8 vCPUs (AMD EPYC).", "ωB97X-D3(BJ) relaxation of a complex, its vibrations, and single points in four functionals, in PySCF (17 atoms): 3,000 s on 8 vCPUs (AMD EPYC).", "CCSD(T) in a triple-zeta basis, and MP2 in that and a quadruple-zeta one, in PySCF, 2 runs (15 to 17 atoms): 3,468 to 9,264 s each on 32 vCPUs (AMD EPYC).", "CCSD(T) in a triple-zeta basis, and MP2 in that and a quadruple-zeta one, in PySCF (2 atoms): 20 s on 4 vCPUs (AMD EPYC).", "search for forms with the ligands in other places, with the learned potential OrbMol-v2 (17 atoms): 55 s on 4 vCPUs (Intel Xeon)."]}